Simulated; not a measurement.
{"material": "Fd-3m ZnGa₂O₄(110) on F-43m CdS(110)", "family": "junctions of semiconductors and insulators", "design": {"substrate": "CdS F-43m", "film": "ZnGa2O4", "fit": 1}, "method": "One abrupt interface between two stoichiometric slabs in vacuum, at 0 K, with the film strained to the substrate. Indices are on the axes of each space group's standard setting. Each crystal was relaxed beforehand in r²SCAN+rVV10 in VASP. The learned potential PET-MAD ranked its faces and endings, and with D3 chose the arrangement, and but for magnetic metals and some other magnets set the film's thinning and inner displacements and each slab's far face, which DFT holds as they are. r²SCAN+rVV10 in our DFT code (PAW, 480 eV, dipole correction) relaxed up to 6 Å on each side of the interface, and the same atoms of each slab alone, for up to three pairs of endings. The values are those of the pair with the highest work of separation less the cost of its two cuts, which is the potential's less what the bare slabs gain in DFT. Band edges are those of the unstrained bulk crystals in HSE06, plus any spin–orbit shift from r²SCAN in VASP, lined up by the atoms' potentials in each slab's middle, and followed to the interface along any field there.", "check_against_measurements": {"summary": "The valence offsets were compared with published measurements on 103 pairs, whatever face was measured, and the conduction offsets on 40, many of them derived from measured gaps. They were 0.91 and 0.93 eV off (root mean square). Half of the valence offsets were within 0.38 eV, but 19 missed by over 1 eV, and the worst by 3.9 eV. Sorted afterwards, those with a face that is said to be made neutral by a partly filled plane, or with a warning of a field, did no better than predicting no change, and those with a gap of over 6 eV were about 1.2 eV off. The work and the dipole are unchecked. About a fifth of the library was added after this comparison: most of its magnets, ordered alloys and semimetals, every crystal of over 24 atoms, and those with Pr, Nd or a noble gas.", "properties": {"valence offset": {"bar": "missed, with a mean error in a change of 0.92 eV, against a bar of 0.35 and 1.76 for predicting no change", "least_change_taken_as_resolved": "0.95 eV"}, "conduction offset": {"bar": "missed, with a mean error in a change of 0.70 eV, against a bar of 0.35 and 1.42 for predicting no change", "least_change_taken_as_resolved": "0.95 eV"}}}, "known_limit": "Our DFT code often warns that a k-mesh, which is shifted off Γ, lacks the crystal's symmetry. For 107 bulk crystals with that warning, the HSE06 gaps were within 0.1 eV of VASP's. Its effect on the slabs is untested.", "warnings": ["Nothing tests how far the two crystals would react in time, or whether this interface could be grown. Other faces, endings or oxygen contents can give very different values."], "caution": "Some of these results are doubtful; see the notes after them.", "substrate": {"formula": "CdS", "space_group": "F-43m", "lattice_lengths_A": [5.862, 5.862, 5.862], "face": "(110)", "cells_in_the_ending": 1, "outer_planes_before_relaxing": "CdS, CdS at 2.1 Å", "on_the_relaxed_bare_face": "each element's outermost atom lies at a depth of 0.0 Å for S and 0.7 Å for Cd", "hse06_gap_eV": 2.11, "r2scan_rvv10_gap_without_spin_orbit_coupling_eV": 1.5, "spin_orbit_coupling_included": true, "bare_ionisation_energy_eV": 6.69, "bare_electron_affinity_eV": 4.58}, "film": {"formula": "ZnGa2O4", "space_group": "Fd-3m", "lattice_lengths_A": [8.322, 8.322, 8.322], "face": "(110)", "cells_in_the_ending": 1, "outer_planes_before_relaxing": "GaO₂, Zn₂Ga₂O₄ at 1.6 Å, Ga₂O₄ at 3.1 Å (the cut goes through a plane of Ga₂O₄, and leaves it partly filled, with GaO₂)", "on_the_relaxed_bare_face": "each element's outermost atom lies at a depth of 0.0 Å for O, 0.4 Å for Ga and 1.4 Å for Zn", "note": "The lattice lengths are the unstrained crystal's, and the bare levels the strained film's.", "hse06_gap_eV": 4.42, "r2scan_rvv10_gap_without_spin_orbit_coupling_eV": 3.2, "spin_orbit_coupling_included": true, "bare_ionisation_energy_eV": 8.61, "bare_electron_affinity_eV": 4.19}, "fit": "1 cell of ZnGa₂O₄(110) on 2 of CdS(110), with [1-10] along [001], in 48.6 Å² and 142 atoms; the film is strained by −0.4% and −0.4% in the plane and +0.4% along its normal", "values": {"valence_offset_eV": -1.37, "conduction_offset_eV": 0.94, "work_of_separation_J_per_m2": 1.1, "shortest_distance_across_A": 2.26, "interface_dipole_eV": 0.54, "alignment": "straddling (type I), with the lower conduction edge in CdS and the higher valence edge in CdS"}, "standard_errors": {}, "definitions": {"valence_offset_eV": "The film's valence edge less the substrate's.", "conduction_offset_eV": "The film's conduction edge less the substrate's.", "work_of_separation_J_per_m2": "The energy to part the interface into two relaxed slabs, with the film still strained.", "shortest_distance_across_A": "The shortest distance between an atom of the substrate and one of the film.", "interface_dipole_eV": "How far joining raises the film's levels against the substrate's, from where a common vacuum level puts them."}, "search": ["the learned potential PET-MAD, with D3's dispersion, relaxed 32 placings, and has a work of separation of 1.11 J/m² for this one", "CdS ends, before relaxing and in one cell of its face, in CdS, CdS at 2.1 Å", "ZnGa₂O₄ ends, before relaxing and in one cell of its face, in GaO₂, Zn₂Ga₂O₄ at 1.6 Å, Ga₂O₄ at 3.1 Å (the cut goes through a plane of Ga₂O₄, and leaves it partly filled, with GaO₂)"], "other_endings": [], "bonding": "shortest distance across 2.26 Å (O–Cd, the film's atom first); contacts within 1.17 times their covalent radii and 0.7 Å of both atoms' shortest: O–Cd 4.1 per nm² at 2.26–2.45 Å, Zn–S 2.1 per nm² at 2.33 Å, Ga–S 2.1 per nm² at 2.47 Å, Ga–Cd 2.1 per nm² at 2.97 Å", "structure": {"cell_A": [[0.0, 5.862, 0.0], [-8.29, 0.0, 0.0], [0.0, 0.0, 56.0]], "symbols": "Cd S Cd S Cd S Cd S Cd S Cd S Cd S Cd S Cd S Cd S Cd S Cd S Cd S Cd S Cd S Cd S Cd S Cd S Cd S Cd S Cd S Cd S O Ga O Zn Zn Ga Ga O O O O O O Ga Ga O O Zn Zn Ga Ga O O O O O O Ga Ga O O Zn Zn Ga Ga O O O O O O Ga Ga O O Zn Zn Ga Ga O O O O O O Ga Ga O O Zn Zn Ga Ga O O O O O O Ga Ga O O Zn Zn Ga Ga O O O O O O Ga Ga O O Zn Zn Ga Ga O O O O O Ga O", "substrate_atoms": 44, "positions_from_the_learned_potential_A": [[-4.14, 0.44, 7.46], [-2.06, 1.59, 6.81], [-2.07, 2.96, 8.91], [-4.14, 4.42, 9.08], [-4.14, 0.05, 11.14], [-2.07, 1.51, 11.05], [-2.07, 2.93, 13.15], [-4.15, 4.4, 13.15], [-4.15, 0.0, 15.22], [-2.07, 1.47, 15.22], [-2.07, 2.93, 17.3], [-4.15, 4.4, 17.3], [-4.15, 0.0, 19.37], [-2.07, 1.47, 19.37], [-2.07, 2.93, 21.44], [-4.15, 4.4, 21.44], [-4.06, 0.17, 23.33], [-2.06, 1.63, 23.63], [-2.01, 3.18, 26.02], [-4.19, 4.2, 25.19], [-4.61, 0.26, 26.59], [-2.52, 1.26, 27.52], [-8.28, 0.44, 7.46], [-6.21, 1.59, 6.81], [-6.21, 2.96, 8.91], [-8.28, 4.42, 9.08], [-8.29, 0.05, 11.14], [-6.21, 1.51, 11.05], [-6.22, 2.93, 13.15], [0.0, 4.4, 13.15], [0.0, 0.0, 15.22], [-6.22, 1.47, 15.22], [-6.22, 2.93, 17.3], [0.0, 4.4, 17.3], [0.0, 0.0, 19.37], [-6.22, 1.47, 19.37], [-6.22, 2.93, 21.44], [0.0, 4.4, 21.44], [-0.08, 0.1, 23.43], [-6.23, 1.48, 23.53], [-6.37, 3.0, 25.63], [-0.0, 4.53, 25.53], [-0.35, 0.03, 27.63], [-6.46, 1.41, 27.6], [-2.33, 4.04, 49.19], [-4.02, 4.03, 48.76], [-5.91, 4.03, 48.8], [-1.03, 4.03, 47.79], [-3.24, 1.09, 47.17], [-6.27, 2.69, 47.4], [-6.28, 5.36, 47.39], [-4.27, 5.41, 47.42], [-8.1, 5.54, 47.47], [-4.27, 2.64, 47.43], [-8.1, 2.51, 47.47], [-6.03, 4.03, 46.02], [-6.23, 1.1, 46.28], [-8.28, 1.1, 46.2], [-4.07, 4.03, 45.94], [-2.13, 4.03, 45.91], [-1.91, 1.1, 45.89], [-5.17, 1.09, 44.57], [-7.27, 4.03, 44.49], [-1.97, 5.48, 44.55], [-1.97, 2.58, 44.55], [-0.03, 2.4, 44.56], [-3.98, 2.67, 44.53], [-0.03, 5.65, 44.56], [-3.98, 5.38, 44.53], [-1.91, 1.09, 43.22], [-2.1, 4.03, 43.22], [-4.08, 4.03, 43.08], [-8.22, 1.1, 43.08], [-6.24, 1.1, 42.95], [-6.06, 4.03, 42.95], [-0.98, 4.02, 41.61], [-3.04, 1.1, 41.61], [-6.15, 2.56, 41.61], [-6.15, 5.49, 41.6], [-4.17, 5.36, 41.6], [-8.13, 5.62, 41.6], [-4.17, 2.7, 41.61], [-8.13, 2.42, 41.6], [-6.06, 4.03, 40.26], [-6.24, 1.1, 40.26], [-8.22, 1.1, 40.13], [-4.08, 4.03, 40.13], [-2.1, 4.03, 39.99], [-1.91, 1.09, 39.99], [-5.12, 1.09, 38.65], [-7.18, 4.03, 38.65], [-2.01, 5.49, 38.65], [-2.01, 2.56, 38.65], [-0.02, 2.43, 38.65], [-3.99, 2.69, 38.65], [-0.03, 5.63, 38.65], [-3.98, 5.36, 38.65], [-1.91, 1.09, 37.31], [-2.1, 4.03, 37.31], [-4.08, 4.03, 37.17], [-8.22, 1.1, 37.17], [-6.24, 1.1, 37.04], [-6.06, 4.03, 37.04], [-0.98, 4.02, 35.7], [-3.04, 1.1, 35.7], [-6.15, 2.56, 35.7], [-6.15, 5.49, 35.7], [-4.17, 5.36, 35.7], [-8.13, 5.62, 35.7], [-4.17, 2.7, 35.7], [-8.13, 2.42, 35.7], [-6.06, 4.03, 34.36], [-6.24, 1.1, 34.36], [-8.22, 1.1, 34.22], [-4.08, 4.03, 34.22], [-2.1, 4.03, 34.08], [-1.91, 1.09, 34.08], [-5.16, 1.1, 32.72], [-7.24, 4.03, 32.78], [-1.99, 5.5, 32.75], [-1.99, 2.56, 32.76], [-0.03, 2.41, 32.74], [-3.99, 2.67, 32.78], [-0.03, 5.65, 32.71], [-3.99, 5.38, 32.79], [-1.91, 1.11, 31.38], [-2.14, 4.02, 31.44], [-4.12, 4.03, 31.4], [-8.25, 1.12, 31.16], [-6.23, 1.12, 31.02], [-6.06, 4.02, 31.19], [-1.01, 3.96, 29.84], [-3.02, 1.16, 29.8], [-6.23, 2.65, 29.74], [-6.17, 5.44, 29.88], [-4.16, 5.45, 29.97], [-8.09, 5.54, 29.78], [-4.22, 2.7, 29.9], [-8.1, 2.5, 29.85], [-5.79, 4.21, 28.43], [-3.89, 4.08, 28.66], [-2.14, 4.19, 28.23]], "relaxed_positions_A": [[-4.14, 0.44, 7.46], [-2.06, 1.59, 6.81], [-2.07, 2.96, 8.91], [-4.14, 4.42, 9.08], [-4.14, 0.05, 11.14], [-2.07, 1.51, 11.05], [-2.07, 2.93, 13.15], [-4.15, 4.4, 13.15], [-4.15, 0.0, 15.22], [-2.07, 1.47, 15.22], [-2.07, 2.93, 17.3], [-4.15, 4.4, 17.3], [-4.15, 0.0, 19.37], [-2.07, 1.47, 19.37], [-2.07, 2.93, 21.44], [-4.15, 4.4, 21.44], [-4.05, 0.16, 23.33], [-2.06, 1.63, 23.64], [-2.01, 3.18, 25.99], [-4.2, 4.21, 25.2], [-4.61, 0.25, 26.62], [-2.53, 1.27, 27.53], [-8.28, 0.44, 7.46], [-6.21, 1.59, 6.81], [-6.21, 2.96, 8.91], [-8.28, 4.42, 9.08], [-8.29, 0.05, 11.14], [-6.21, 1.51, 11.05], [-6.22, 2.93, 13.15], [0.0, 4.4, 13.15], [0.0, 0.0, 15.22], [-6.22, 1.47, 15.22], [-6.22, 2.93, 17.3], [0.0, 4.4, 17.3], [0.0, 0.0, 19.37], [-6.22, 1.47, 19.37], [-6.22, 2.93, 21.44], [0.0, 4.4, 21.44], [-0.08, 0.09, 23.42], [-6.23, 1.46, 23.53], [-6.38, 2.99, 25.6], [-0.0, 4.54, 25.53], [-0.37, 0.03, 27.64], [-6.47, 1.41, 27.6], [-2.33, 4.04, 49.2], [-4.02, 4.03, 48.77], [-5.91, 4.03, 48.81], [-1.03, 4.03, 47.8], [-3.24, 1.09, 47.18], [-6.27, 2.69, 47.4], [-6.28, 5.36, 47.4], [-4.27, 5.41, 47.43], [-8.1, 5.54, 47.48], [-4.27, 2.64, 47.43], [-8.1, 2.51, 47.48], [-6.03, 4.02, 46.03], [-6.23, 1.1, 46.28], [-8.28, 1.1, 46.21], [-4.07, 4.02, 45.94], [-2.13, 4.03, 45.91], [-1.91, 1.1, 45.9], [-5.17, 1.09, 44.57], [-7.27, 4.03, 44.5], [-1.97, 5.48, 44.56], [-1.97, 2.57, 44.56], [-0.03, 2.4, 44.57], [-3.98, 2.67, 44.54], [-0.03, 5.65, 44.57], [-3.98, 5.38, 44.54], [-1.91, 1.09, 43.22], [-2.1, 4.03, 43.22], [-4.08, 4.03, 43.09], [-8.22, 1.09, 43.09], [-6.24, 1.1, 42.95], [-6.06, 4.02, 42.95], [-0.98, 4.02, 41.61], [-3.04, 1.1, 41.61], [-6.15, 2.56, 41.61], [-6.15, 5.49, 41.61], [-4.17, 5.36, 41.61], [-8.13, 5.62, 41.61], [-4.17, 2.7, 41.61], [-8.13, 2.42, 41.61], [-6.06, 4.02, 40.27], [-6.24, 1.09, 40.27], [-8.22, 1.09, 40.13], [-4.08, 4.03, 40.13], [-2.1, 4.03, 40.0], [-1.91, 1.09, 40.0], [-5.12, 1.09, 38.66], [-7.18, 4.03, 38.66], [-2.01, 5.49, 38.66], [-2.01, 2.56, 38.66], [-0.02, 2.43, 38.66], [-3.99, 2.69, 38.66], [-0.03, 5.63, 38.66], [-3.98, 5.35, 38.66], [-1.91, 1.09, 37.31], [-2.1, 4.03, 37.31], [-4.08, 4.03, 37.18], [-8.22, 1.09, 37.18], [-6.24, 1.1, 37.04], [-6.06, 4.02, 37.04], [-0.98, 4.02, 35.7], [-3.04, 1.1, 35.7], [-6.15, 2.56, 35.7], [-6.15, 5.49, 35.7], [-4.17, 5.36, 35.7], [-8.13, 5.62, 35.7], [-4.17, 2.7, 35.7], [-8.13, 2.42, 35.7], [-6.06, 4.02, 34.36], [-6.24, 1.09, 34.36], [-8.22, 1.09, 34.23], [-4.08, 4.03, 34.22], [-2.1, 4.03, 34.09], [-1.91, 1.09, 34.09], [-5.16, 1.1, 32.72], [-7.23, 4.02, 32.77], [-1.99, 5.5, 32.75], [-1.99, 2.56, 32.76], [-0.03, 2.41, 32.76], [-3.99, 2.67, 32.79], [-0.02, 5.65, 32.72], [-3.99, 5.38, 32.8], [-1.91, 1.11, 31.39], [-2.14, 4.02, 31.45], [-4.12, 4.03, 31.4], [-8.24, 1.12, 31.16], [-6.23, 1.12, 31.03], [-6.06, 4.02, 31.19], [-1.02, 3.96, 29.83], [-3.02, 1.16, 29.81], [-6.23, 2.65, 29.73], [-6.18, 5.44, 29.89], [-4.15, 5.45, 29.98], [-8.09, 5.54, 29.8], [-4.21, 2.7, 29.91], [-8.1, 2.51, 29.87], [-5.78, 4.21, 28.44], [-3.88, 4.08, 28.66], [-2.14, 4.19, 28.22]], "largest_force_eV_per_A": 0.063}, "notes_on_the_results": {"warnings": ["ZnGa₂O₄'s bare levels, and so the dipole, are those of its partly filled plane, and may be far from a real surface's. So may the line-up, where the crystals hardly bond."]}, "run_times": ["structure search with the learned potential PET-MAD and D3 (142 atoms): 368 s on 16 vCPUs (AMD EPYC).", "r²SCAN+rVV10 potentials and edges of a bulk crystal in our DFT code, 2 runs (2 to 14 atoms): 4 to 13 s each on 16 vCPUs (AMD EPYC, Intel Xeon).", "HSE06 band edges of a bulk crystal in our DFT code, 2 runs (2 to 14 atoms): 7 to 18 s each on 16 vCPUs (Intel Xeon).", "r²SCAN+rVV10 relaxation of a slab in our DFT code, 3 runs (44 to 142 atoms): 21 to 416 s each on 16 vCPUs (AMD EPYC, Intel Xeon).", "r²SCAN+rVV10 single point of a slab in our DFT code, 3 runs (44 to 142 atoms): 29 to 442 s each on 16 vCPUs (AMD EPYC, Intel Xeon)."]}